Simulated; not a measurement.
{"material": "amorphous Si₆₅Al₂₇Ti₈ oxide", "family": "silicate, aluminate and oxynitride glasses", "design": {"Al": 27, "Mg": 0, "Sr": 0, "La": 0, "Y": 0, "Sc": 0, "Ta": 0, "Ti": 8, "nitrogen": 0}, "nominal_atomic_percent": {"Si": 22.69, "Al": 9.42, "Ti": 2.79, "O": 65.1}, "method": "One small cell of this glass, which a learned potential quenched from the melt. r²SCAN in the DFT code relaxed the atoms without spin, in a cell whose volume the potential had set, and HSE06 was run on the result. A gap lies between a cell's highest filled and lowest empty levels at Γ, so tail and defect states count. The formation energy is from the elements' crystals and O₂ and N₂ molecules, with no correction. The quench is many orders of magnitude faster than any real melt's, and the glass has no hydrogen or pores, so a deposited film may be denser or lighter. This composition may crystallise or unmix when it is really melted.", "check_against_measurements": "None of these values has been checked against measurements.", "atoms_in_the_cell": {"Al": 8, "O": 52, "Si": 18, "Ti": 2}, "shows_crystalline_order": false, "formation_energy_ev_per_atom": -2.95, "r2scan_gap_ev": 2.989, "hse06_gap_ev": 4.341, "relaxation": {"converged": true, "steps": 6, "energy_change_ev": -0.113, "largest_force_left_ev_per_angstrom": 0.041}, "structure_from_the_learned_potential": {"cubic_cell_side_angstrom": 10.525, "positions_angstrom": {"Al": [[6.519, 9.407, 6.876], [5.89, 5.637, 9.082], [9.176, 2.78, 0.34], [0.481, 5.806, 8.543], [0.974, 1.244, 9.15], [4.681, 0.353, 5.384], [6.527, 2.302, 3.378], [6.692, 7.893, 1.984]], "O": [[6.31, 4.859, 0.066], [2.608, 1.088, 1.445], [0.259, 9.28, 6.555], [2.238, 3.754, 1.181], [1.772, 4.909, 7.394], [0.392, 2.114, 0.191], [7.839, 2.291, 4.535], [2.534, 2.67, 4.297], [1.204, 9.486, 3.184], [4.357, 4.966, 8.486], [6.767, 9.761, 8.536], [9.872, 4.682, 7.495], [0.343, 10.162, 8.955], [7.066, 8.34, 3.595], [9.454, 9.223, 4.418], [4.805, 10.406, 10.514], [8.197, 1.37, 0.475], [0.583, 2.402, 2.754], [6.784, 0.773, 2.574], [9.366, 10.403, 2.149], [0.604, 5.521, 2.225], [5.104, 7.848, 1.254], [8.891, 0.565, 6.313], [3.763, 10.244, 4.027], [7.295, 9.266, 0.928], [7.261, 5.227, 8.044], [9.837, 7.838, 2.137], [2.612, 0.86, 9.487], [7.513, 6.29, 1.889], [3.181, 7.868, 2.939], [0.393, 3.454, 5.396], [0.306, 7.471, 8.396], [0.78, 2.392, 7.841], [0.511, 0.87, 4.883], [3.66, 6.712, 6.705], [8.974, 6.609, 4.303], [7.757, 2.81, 7.052], [6.416, 3.8, 2.505], [2.809, 6.373, 0.869], [3.712, 1.484, 6.328], [2.485, 8.809, 7.884], [0.766, 5.254, 10.121], [3.867, 4.191, 5.953], [8.812, 3.41, 9.344], [5.083, 2.182, 4.401], [8.75, 4.22, 1.403], [4.748, 9.207, 6.43], [7.634, 8.301, 6.142], [2.771, 9.059, 0.602], [6.427, 0.5, 6.019], [5.724, 7.402, 9.246], [2.43, 8.464, 5.313]], "Si": [[1.624, 5.255, 0.957], [8.178, 7.996, 4.683], [3.212, 0.101, 0.23], [3.807, 2.711, 5.286], [7.13, 4.706, 1.408], [3.468, 7.779, 1.357], [3.357, 8.3, 6.621], [7.693, 1.617, 5.963], [0.837, 8.946, 8.044], [10.195, 9.232, 2.836], [7.869, 0.235, 1.536], [3.494, 5.182, 7.178], [10.091, 10.323, 5.603], [1.533, 2.312, 1.415], [8.287, 4.024, 8.002], [2.667, 9.097, 3.844], [0.62, 3.692, 6.966], [0.973, 2.331, 4.328]], "Ti": [[5.959, 9.058, 9.94], [9.446, 6.099, 2.576]]}}, "structure_relaxed_by_dft": {"cubic_cell_side_angstrom": 10.525, "positions_angstrom": {"Al": [[6.512, 9.395, 6.87], [5.888, 5.677, 9.083], [9.189, 2.796, 0.341], [0.473, 5.778, 8.538], [0.979, 1.209, 9.165], [4.681, 0.346, 5.36], [6.504, 2.32, 3.356], [6.68, 7.909, 1.989]], "O": [[6.341, 4.917, 0.057], [2.639, 1.106, 1.436], [0.252, 9.292, 6.595], [2.235, 3.772, 1.216], [1.756, 4.863, 7.423], [0.412, 2.121, 0.2], [7.826, 2.267, 4.508], [2.549, 2.658, 4.297], [1.222, 9.513, 3.143], [4.342, 5.023, 8.499], [6.778, 9.83, 8.51], [9.862, 4.653, 7.503], [0.327, 10.122, 9.015], [7.087, 8.375, 3.59], [9.484, 9.212, 4.432], [4.829, 10.407, 10.5], [8.212, 1.385, 0.484], [0.59, 2.367, 2.765], [6.748, 0.781, 2.551], [9.345, 10.42, 2.181], [0.598, 5.55, 2.222], [5.103, 7.818, 1.266], [8.889, 0.57, 6.309], [3.793, 10.238, 3.98], [7.301, 9.276, 0.919], [7.234, 5.215, 8.017], [9.827, 7.864, 2.132], [2.62, 0.817, 9.473], [7.532, 6.314, 1.904], [3.163, 7.843, 2.949], [0.382, 3.411, 5.402], [0.293, 7.445, 8.402], [0.757, 2.347, 7.842], [0.547, 0.849, 4.907], [3.588, 6.703, 6.68], [8.983, 6.613, 4.291], [7.754, 2.797, 7.035], [6.431, 3.816, 2.484], [2.802, 6.384, 0.851], [3.693, 1.439, 6.32], [2.467, 8.801, 7.886], [0.761, 5.237, 10.123], [3.859, 4.148, 5.999], [8.776, 3.414, 9.351], [5.088, 2.182, 4.427], [8.764, 4.251, 1.392], [4.737, 9.179, 6.418], [7.646, 8.289, 6.141], [2.796, 9.068, 0.628], [6.424, 0.478, 5.987], [5.755, 7.454, 9.227], [2.411, 8.518, 5.306]], "Si": [[1.626, 5.264, 0.956], [8.188, 8.003, 4.68], [3.241, 0.099, 0.228], [3.811, 2.681, 5.312], [7.148, 4.732, 1.397], [3.478, 7.775, 1.369], [3.329, 8.299, 6.612], [7.687, 1.609, 5.937], [0.827, 8.928, 8.076], [10.199, 9.261, 2.847], [7.857, 0.25, 1.537], [3.479, 5.173, 7.188], [10.097, 10.321, 5.633], [1.556, 2.314, 1.426], [8.251, 4.005, 8.0], [2.68, 9.103, 3.827], [0.593, 3.654, 6.981], [0.993, 2.306, 4.337]], "Ti": [[6.008, 9.104, 9.913], [9.44, 6.133, 2.551]]}}, "run_times": ["a learned potential's quench at 7 K/ps in LAMMPS, 4 melts to a run, 4 runs (401 atoms): 3,421 to 4,680 s each on 4 vCPUs (AMD EPYC).", "a learned potential's quench of 6 small cells in LAMMPS (80 atoms): 239 s on 4 vCPUs (AMD EPYC).", "r²SCAN relaxation, 6 runs (78 to 83 atoms): 37 to 66 s each on 16 vCPUs (AMD EPYC).", "r²SCAN single point, 6 runs (78 to 83 atoms): 8 to 14 s each on 16 vCPUs (AMD EPYC).", "HSE06 single point, 6 runs (78 to 83 atoms): 11 to 53 s each on 16 vCPUs (AMD EPYC, Intel Xeon)."]}